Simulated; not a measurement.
{"series": "Adsorption of SiCl4 on AlN(10-10)", "what_changes": "how the surface is ended", "about": "These values are gathered from the members' own records, and the series may have further members that aren't given here. A pair of members is compared in the methods that have both. The methods disagree on it if two put it in opposite orders, each by more than any stated margin, and it's otherwise too close to tell if one is within that margin. Signs are counted likewise. A percentage is null where the mean size is within the margin. Agreement between methods doesn't show that they're right.", "quantities": [{"quantity": "adsorption energy, in eV", "methods_and_checks": ["Plane-wave PAW DFT, with one adsorbate in a periodic slab's cell. A learned potential proposed the poses, r²SCAN+rVV10 relaxed the best, and the other functionals took its lowest structure, which they relaxed again on metals and left as it was elsewhere, so another form may be lower in them. Each value is for the lowest structure found in which the adsorbate stays whole, counted from the clean slab and the free adsorbate, and is negative for binding. A member that reacted in every start, or in effect in its lowest structure, is missing. Reactions weren't searched for and no barrier was calculated, so a member with no remark on a lower product may be only metastable too. Members can also differ in their cell, as each one's coverage shows, and unlike surfaces in their slab's thickness and in how fully they're ended."], "members": [{"member": "bare AlN(10-10)", "note": "1.1 per nm²; Cl partly bonded to the surface's Al at 2.67 Å; the search also met a lower product of a reaction, at -3.58 eV in r²SCAN+rVV10; its class is unchecked against measurements", "r²SCAN+rVV10": -0.75, "rev-vdW-DF2": -0.64, "RPBE-D3": -0.63, "HSE06-D3": -0.98, "ωB97M-V": -0.84}, {"member": "AlN(10-10), with one F on each top Al and one H on each top N", "note": "1.1 per nm²; no bond to the surface; its class is unchecked against measurements", "r²SCAN+rVV10": -0.47, "rev-vdW-DF2": -0.38, "RPBE-D3": -0.41, "HSE06-D3": -0.55, "ωB97M-V": -0.5}, {"member": "AlN(10-10), with one NH₂ on each top Al and one H on each top N", "note": "1.1 per nm²; Si bonded to the surface's N at 1.96 Å, hydrogen-bonded; its class is unchecked against measurements", "r²SCAN+rVV10": -1.01, "rev-vdW-DF2": -0.85, "RPBE-D3": -0.91, "HSE06-D3": -1.24, "ωB97M-V": -1.08}, {"member": "AlN(10-10), with one OH on each top Al and one H on each top N", "note": "1.1 per nm²; Si bonded to the surface's O at 1.89 Å, hydrogen-bonded; counted from a metastable form of the clean slab; the search also met a lower product of a reaction, at -1.51 eV in r²SCAN+rVV10; its class is unchecked against measurements", "r²SCAN+rVV10": -0.62, "rev-vdW-DF2": -0.43, "RPBE-D3": -0.22, "HSE06-D3": -0.75, "ωB97M-V": -0.71}], "agreement": {"margin": 0.05, "all methods": {"on_each_member's_sign": {"agree": 4, "disagree": 0}, "on_each_pair's_order": {"agree": 5, "disagree": 1}}, "rev-vdW-DF2 against r²SCAN+rVV10": {"on_each_member's_sign": {"agree": 4, "disagree": 0}, "on_each_pair's_order": {"agree": 5, "disagree": 0, "too_close_to_tell": 1}, "mean_difference": 0.138, "mean_absolute_difference_as_percent_of_the_mean_size": 19.3, "mean_absolute_difference_in_changes_between_members_as_percent_of_their_mean_size": 20.0}, "RPBE-D3 against r²SCAN+rVV10": {"on_each_member's_sign": {"agree": 4, "disagree": 0}, "on_each_pair's_order": {"agree": 5, "disagree": 1}, "mean_difference": 0.17, "mean_absolute_difference_as_percent_of_the_mean_size": 23.9, "mean_absolute_difference_in_changes_between_members_as_percent_of_their_mean_size": 59.4}, "HSE06-D3 against r²SCAN+rVV10": {"on_each_member's_sign": {"agree": 4, "disagree": 0}, "on_each_pair's_order": {"agree": 6, "disagree": 0}, "mean_difference": -0.168, "mean_absolute_difference_as_percent_of_the_mean_size": 23.5, "mean_absolute_difference_in_changes_between_members_as_percent_of_their_mean_size": 31.4}, "ωB97M-V against r²SCAN+rVV10": {"on_each_member's_sign": {"agree": 4, "disagree": 0}, "on_each_pair's_order": {"agree": 6, "disagree": 0}, "mean_difference": -0.07, "mean_absolute_difference_as_percent_of_the_mean_size": 9.8, "mean_absolute_difference_in_changes_between_members_as_percent_of_their_mean_size": 11.4}}}]}